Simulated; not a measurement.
{"subject": "Diffusion of N along the coincidence interface of Mo(110) with β-Si3N4(0001)", "series": ["Solutes and the host's own atoms diffusing along the coincidence interface of Mo(110) with β-Si3N4(0001), in which the moving element changes", "Diffusion of N along interfaces of Mo (bcc), in which the liner or cap changes"], "method": "Plane-wave PAW r²SCAN, at a cutoff of 510 eV, with no spin–orbit coupling, zero-point energy, tunnelling or entropy. The periodic cell has 202 sites and one defect, 7.7 Å from its images. Its size is fixed, as are the atoms at its second interface, 13.0 Å away through the Mo and 12.1 Å on the other side. The perfect crystal's cell has 128 sites, and meshes that are about as dense. A learned potential proposed the defect's forms and the hops between them, some of several atoms at once, from 4.5 Å into the Mo, where heights are negative, to 1.0 Å beyond the interface. The guest wasn't tried on the sites of the Si3N4 or inside that, where it may lie lower. An optimiser of ours then relaxed on r²SCAN's forces the forms that might be lowest, and the forms and saddles of the lowest routes, aiming at 0.03 eV/Å, on 3 k-points and with a Gaussian smearing of 0.25 eV. Those runs had no spin. Hops in which atoms pass from site to site in a ring round the cell were left out. Each relaxed hop was traced from end to end, in steps that move no atom by more than about 1 Å, so a short one may have no points but its ends and its top. No frequencies were calculated. Each energy is a single point on 24 k-points, with a search for lower electronic states, extrapolated from a smearing of 0.15 eV. There the program solves a few k-points and interpolates to the rest, and the search's trials take a coarser mesh. The other methods are such single points on r²SCAN's deciding structures, on 24 k-points, scaled to their own volume of Mo: PBEsol (480 eV, lengths × 0.9932) and RPBE (480 eV, lengths × 1.008). Lengths, charges and moments are r²SCAN's. A route is a chain of hops that carries N on without end, at least partly along the named direction, and its migration barrier is its highest point over that defect's lowest form. Each activation energy counts from the lowest state in its own cell, so where the interface binds the mover it can have a higher one than the crystal and still carry more. An activation energy adds the cost of forming that defect from the lowest state of N in the same cell, with the host's atoms taken from or given to the perfect crystal. N was made to travel only as an interstitial.", "known_errors": "In random cases without a gap, a second search, twice as hard and on another potential, changed the easiest direction's value by 0.03 eV on average (2% of the mean value), and by over 0.1 eV in 4 of 32, and the other direction's by 0.02 eV on average (1% of the mean value), and by over 0.1 eV in 3 of 32. In tests, mostly of metals' grain boundaries, a new search in a cell of about twice the area changed the easiest direction's value by 0.15 eV on average (8% of the mean value), and by over 0.1 eV in 7 of 12, and the other direction's by 0.13 eV on average (6% of the mean value), and by over 0.1 eV in 3 of 11. One ordered boundary or interface at 0 K isn't a real one, which is more disordered and has many routes.", "lab_check": "This sort missed its lab check, of activation energies along wires' interfaces. Differences between liners or caps were off by 0.39 eV, or 128% of their measured size. Real liners and caps are often amorphous, and ours are crystals.", "clean_interface": {"method": "r²SCAN", "surface_cells_of_wire_and_partner": [15, 2], "angle_between_their_shortest_lattice_vectors_deg": 19.5, "wire_strain_percent": 0, "partner_principal_strains_percent": [3.6, 1.5], "wire_thickness_A": 13.0, "partner_thickness_A": 12.1, "wire_atoms_in_a_full_layer": 15, "wire_atoms_added_at_the_interface": 0, "wires_outer_layers": [{"atoms": 15, "spacing_from_the_partners_first_layer_A": 1.93}], "pairs_across_the_interface": {"Mo-N": {"shortest_A": 2.11, "within_2.7_A": {"pairs_per_nm2": 15.2, "mean_A": 2.3}}, "Mo-Si": {"shortest_A": 2.39, "within_3.18_A": {"pairs_per_nm2": 18.0, "mean_A": 2.68}}}, "work_of_parting_one_layer_within_the_wire_J_m2": 5.85, "found_by": "learned potentials' searches over translations and the number of the wire's atoms, with the lowest forms relaxed in r²SCAN. The orientation and termination were chosen, and the interface was kept sharp."}, "in_the_perfect_crystal": [{"defect": "N on a site", "searched": {"PET-MAD": {"starts": 5, "forms": 1}, "r²SCAN": {"forms": 1}}, "forms": [{"form": "A", "N": {"neighbours_A": {"Mo": [2.03, 2.12, 2.12, 2.12, 2.12]}, "next_atom_beyond_those_A": 3.45, "Voronoi_volume_A3": 12.8, "from_the_nearest_Mo_site_A": 1.37, "Bader_charge_e": -1.41}, "over_the_lowest_form_eV": {"r²SCAN": 0.0}}], "lowest_form_over_the_lowest_state_of_N_here_eV": {"r²SCAN": 1.05, "PBEsol": 0.96, "RPBE": 0.87}}, {"defect": "N as an interstitial", "searched": {"PET-MAD": {"starts": 18, "forms": 1, "paths": 10}, "r²SCAN": {"forms": 1, "paths": 1}}, "forms": [{"form": "A", "N": {"neighbours_A": {"Mo": [1.93, 1.93, 2.19, 2.19, 2.19, 2.19]}, "next_atom_beyond_those_A": 3.54, "Voronoi_volume_A3": 9.2, "Bader_charge_e": -1.54}, "over_the_lowest_form_eV": {"r²SCAN": 0.0}}], "lowest_form_over_the_lowest_state_of_N_here_eV": {"r²SCAN": 0.0, "PBEsol": 0.0, "RPBE": 0.0}, "main_hops": [{"hop": 1, "between_forms": ["A", "A"], "atoms_that_move_A": [["N", 1.57]], "N_at_the_top": {"neighbours_A": {"Mo": [1.95, 1.95, 1.95, 1.95]}, "next_atom_beyond_those_A": 2.87, "Voronoi_volume_A3": 10.0, "Bader_charge_e": -1.44}, "top_over_its_two_ends_eV": {"r²SCAN": [0.79, 0.79]}, "top_over_the_lowest_form_eV": {"r²SCAN": 0.79}}], "lowest_route_in_any_direction": {"hops_in_a_repeat": 2, "repeat_A": 3.15, "highest_hop": 1, "migration_barrier_eV": {"r²SCAN": 0.79, "PBEsol": 0.79, "RPBE": 0.68}}}], "at_the_interface": [{"defect": "N on a site", "searched": {"PET-MAD": {"starts": 46, "forms": 31}, "r²SCAN": {"forms": 3}}, "forms": [{"form": "A", "N": {"height_A": -0.99, "neighbours_A": {"Mo": [2.0, 2.02, 2.06, 2.12]}, "next_atom_beyond_those_A": 3.01, "Voronoi_volume_A3": 14.7, "from_the_nearest_Mo_site_A": 1.5, "Bader_charge_e": -1.31}, "over_the_lowest_form_eV": {"r²SCAN": 0.0}}], "lowest_form_over_the_lowest_state_of_N_here_eV": {"r²SCAN": 0.88, "PBEsol": 0.95, "RPBE": 0.64}}, {"defect": "N as an interstitial", "searched": {"PET-MAD": {"starts": 224, "forms": 119, "paths": 591}, "r²SCAN": {"forms": 29, "paths": 26, "further_tops_looked_at": 28}}, "forms": [{"form": "A", "N": {"height_A": -0.95, "neighbours_A": {"Mo": [1.95, 2.02, 2.1, 2.11, 2.14]}, "next_atom_beyond_those_A": 2.99, "Voronoi_volume_A3": 10.6, "Bader_charge_e": -1.46}, "over_the_lowest_form_eV": {"r²SCAN": 0.0}}, {"form": "B", "N": {"height_A": -0.19, "neighbours_A": {"Si": [1.68]}, "next_atom_beyond_those_A": 2.02, "Voronoi_volume_A3": 10.5, "Bader_charge_e": -1.83}, "over_the_lowest_form_eV": {"r²SCAN": 0.02}}, {"form": "C", "N": {"height_A": 0.0, "neighbours_A": {"Si": [1.71], "Mo": [1.99, 2.0, 2.12]}, "next_atom_beyond_those_A": 2.55, "Voronoi_volume_A3": 11.1, "Bader_charge_e": -1.77}, "over_the_lowest_form_eV": {"r²SCAN": 0.88}}, {"form": "D", "N": {"height_A": -1.96, "neighbours_A": {"Mo": [1.94, 1.99, 2.14, 2.16, 2.17, 2.25]}, "next_atom_beyond_those_A": 3.18, "Voronoi_volume_A3": 9.5, "Bader_charge_e": -1.54}, "over_the_lowest_form_eV": {"r²SCAN": 0.92}}, {"form": "E", "N": {"height_A": -0.18, "neighbours_A": {"Si": [1.66], "Mo": [1.89, 1.96]}, "next_atom_beyond_those_A": 2.24, "Voronoi_volume_A3": 10.5, "Bader_charge_e": -1.73}, "over_the_lowest_form_eV": {"r²SCAN": 1.11}}, {"form": "F", "N": {"height_A": -1.98, "neighbours_A": {"Mo": [1.94, 1.96, 2.14, 2.16, 2.21, 2.27]}, "next_atom_beyond_those_A": 3.47, "Voronoi_volume_A3": 9.4, "Bader_charge_e": -1.55}, "over_the_lowest_form_eV": {"r²SCAN": 1.13}}, {"form": "G", "N": {"height_A": -2.06, "neighbours_A": {"Mo": [1.94, 2.02, 2.07, 2.08, 2.13, 2.31]}, "next_atom_beyond_those_A": 3.26, "Voronoi_volume_A3": 9.2, "Bader_charge_e": -1.51}, "over_the_lowest_form_eV": {"r²SCAN": 1.16}}, {"form": "H", "N": {"height_A": -1.19, "neighbours_A": {"Mo": [1.9, 1.93, 2.04, 2.17, 2.21]}, "next_atom_beyond_those_A": 2.64, "Voronoi_volume_A3": 10.0, "Bader_charge_e": -1.45}, "over_the_lowest_form_eV": {"r²SCAN": 1.37}}, {"form": "I", "N": {"height_A": -1.98, "neighbours_A": {"Mo": [1.98, 1.99, 2.09, 2.14, 2.17, 2.25]}, "next_atom_beyond_those_A": 3.18, "Voronoi_volume_A3": 9.3, "Bader_charge_e": -1.53}, "over_the_lowest_form_eV": {"r²SCAN": 1.38}}, {"form": "J", "N": {"height_A": 0.07, "neighbours_A": {"Si": [1.85], "Mo": [2.01, 2.05, 2.05]}, "next_atom_beyond_those_A": 2.51, "Voronoi_volume_A3": 12.4, "Bader_charge_e": -1.62}, "over_the_lowest_form_eV": {"r²SCAN": 1.4}}, {"form": "K", "N": {"height_A": -1.23, "neighbours_A": {"Mo": [1.95, 2.0, 2.04, 2.14, 2.18], "Si": [2.4], "N": [2.49]}, "next_atom_beyond_those_A": 3.0, "Voronoi_volume_A3": 9.4, "Bader_charge_e": -1.47}, "over_the_lowest_form_eV": {"r²SCAN": 1.57}}, {"form": "L", "N": {"height_A": -1.15, "neighbours_A": {"Mo": [1.94, 1.96, 1.98, 2.26, 2.32], "Si": [2.18]}, "next_atom_beyond_those_A": 2.54, "Voronoi_volume_A3": 9.2, "Bader_charge_e": -1.52}, "over_the_lowest_form_eV": {"r²SCAN": 1.67}}, {"form": "M", "N": {"height_A": -1.96, "neighbours_A": {"Mo": [1.92, 1.98, 2.16, 2.16, 2.16, 2.22]}, "next_atom_beyond_those_A": 2.68, "Voronoi_volume_A3": 9.2, "Bader_charge_e": -1.5}, "over_the_lowest_form_eV": {"r²SCAN": 1.89}}, {"form": "N", "N": {"height_A": -1.18, "neighbours_A": {"Mo": [1.92, 1.96, 2.01, 2.18, 2.22], "Si": [2.3]}, "next_atom_beyond_those_A": 2.64, "Voronoi_volume_A3": 9.0, "Bader_charge_e": -1.48}, "over_the_lowest_form_eV": {"r²SCAN": 2.15}}], "lowest_form_over_the_lowest_state_of_N_here_eV": {"r²SCAN": 0.0, "PBEsol": 0.0, "RPBE": 0.0}, "main_hops": [{"hop": 1, "between_forms": ["I", "K"], "atoms_that_move_A": [["N", 1.48]], "N_at_the_top": {"height_A": -1.51, "neighbours_A": {"Mo": [1.94, 2.0, 2.01, 2.11]}, "next_atom_beyond_those_A": 2.62, "Voronoi_volume_A3": 10.3, "Bader_charge_e": -1.42}, "top_over_its_two_ends_eV": {"r²SCAN": [0.84, 0.65]}, "top_over_the_lowest_form_eV": {"r²SCAN": 2.22}}, {"hop": 2, "between_forms": ["L", "J"], "atoms_that_move_A": [["N", 2.27]], "N_at_the_top": {"height_A": -0.29, "neighbours_A": {"Si": [1.7], "Mo": [1.91, 2.01]}, "next_atom_beyond_those_A": 2.48, "Voronoi_volume_A3": 12.1, "Bader_charge_e": -1.72}, "top_over_its_two_ends_eV": {"r²SCAN": [0.59, 0.86]}, "top_over_the_lowest_form_eV": {"r²SCAN": 2.26}}, {"hop": 3, "between_forms": ["F", "B"], "atoms_that_move_A": [["N", 2.09]], "N_at_the_top": {"height_A": -1.46, "neighbours_A": {"Mo": [1.92, 1.95, 2.0, 2.07]}, "next_atom_beyond_those_A": 2.45, "Voronoi_volume_A3": 10.1, "Bader_charge_e": -1.43}, "top_over_its_two_ends_eV": {"r²SCAN": [1.17, 2.28]}, "top_over_the_lowest_form_eV": {"r²SCAN": 2.3}}, {"hop": 4, "between_forms": ["D", "M"], "atoms_that_move_A": [["N", 1.58]], "N_at_the_top": {"height_A": -1.94, "neighbours_A": {"Mo": [1.95, 1.97, 1.99, 2.0]}, "next_atom_beyond_those_A": 2.73, "Voronoi_volume_A3": 10.1, "Bader_charge_e": -1.41}, "top_over_its_two_ends_eV": {"r²SCAN": [1.41, 0.44]}, "top_over_the_lowest_form_eV": {"r²SCAN": 2.33}}, {"hop": 5, "between_forms": ["N", "E"], "atoms_that_move_A": [["N", 1.43]], "N_at_the_top": {"height_A": -0.91, "neighbours_A": {"Si": [1.95], "Mo": [1.97, 1.97, 2.1, 2.21]}, "next_atom_beyond_those_A": 2.45, "Voronoi_volume_A3": 9.2, "Bader_charge_e": -1.73}, "top_over_its_two_ends_eV": {"r²SCAN": [0.17, 1.22]}, "top_over_the_lowest_form_eV": {"r²SCAN": 2.33}}, {"hop": 6, "between_forms": ["A", "I"], "atoms_that_move_A": [["N", 2.28]], "N_at_the_top": {"height_A": -1.89, "neighbours_A": {"Mo": [1.88, 1.94, 1.99, 1.99]}, "next_atom_beyond_those_A": 2.88, "Voronoi_volume_A3": 10.8, "Bader_charge_e": -1.42}, "top_over_its_two_ends_eV": {"r²SCAN": [2.44, 1.05]}, "top_over_the_lowest_form_eV": {"r²SCAN": 2.44}}, {"hop": 7, "between_forms": ["H", "C"], "atoms_that_move_A": [["N", 1.49]], "N_at_the_top": {"height_A": -0.49, "neighbours_A": {"Mo": [1.89, 1.98, 2.01]}, "next_atom_beyond_those_A": 2.27, "Voronoi_volume_A3": 11.1, "Bader_charge_e": -1.42}, "top_over_its_two_ends_eV": {"r²SCAN": [1.08, 1.57]}, "top_over_the_lowest_form_eV": {"r²SCAN": 2.45}}, {"hop": 8, "between_forms": ["G", "N"], "atoms_that_move_A": [["N", 1.64]], "N_at_the_top": {"height_A": -1.41, "neighbours_A": {"Mo": [1.91, 1.97, 1.99, 2.0]}, "next_atom_beyond_those_A": 2.66, "Voronoi_volume_A3": 9.9, "Bader_charge_e": -1.39}, "top_over_its_two_ends_eV": {"r²SCAN": [1.5, 0.51]}, "top_over_the_lowest_form_eV": {"r²SCAN": 2.66}}], "lowest_route_along_[-111]": {"hops_in_a_repeat": 13, "repeat_A": {"[-111]": 13.64, "[1-12]": 0.0}, "highest_hop": 8, "migration_barrier_eV": {"r²SCAN": 2.66, "PBEsol": 2.7, "RPBE": 2.47}}, "lowest_route_along_[1-12]": {"hops_in_a_repeat": 15, "repeat_A": {"[-111]": 0.0, "[1-12]": 7.72}, "highest_hop": 4, "migration_barrier_eV": {"r²SCAN": 2.33, "PBEsol": 2.31, "RPBE": 2.17}}}], "result": {"in the perfect crystal": {"carried_in_r²SCAN_by": "N as an interstitial", "activation_energy_eV": {"r²SCAN": 0.79, "PBEsol": 0.79, "RPBE": 0.68}}, "along [-111]": {"carried_in_r²SCAN_by": "N as an interstitial", "activation_energy_eV": {"r²SCAN": 2.66, "PBEsol": 2.7, "RPBE": 2.47}}, "along [1-12]": {"carried_in_r²SCAN_by": "N as an interstitial", "activation_energy_eV": {"r²SCAN": 2.33, "PBEsol": 2.31, "RPBE": 2.17}}, "segregation_energy_eV_negative_if_bound": {"r²SCAN": -2.03, "PBEsol": -1.94, "RPBE": -1.9}, "easiest_top_over_the_lowest_state_in_the_perfect_crystal_eV": {"r²SCAN": 0.3, "PBEsol": 0.37, "RPBE": 0.27}, "easiest_direction_less_the_perfect_crystal_eV": {"r²SCAN": 1.54, "PBEsol": 1.51, "RPBE": 1.48}, "agreement": "The methods agree on the sign. In r²SCAN, PBEsol and RPBE the activation energy is higher along the interface. They span 0.06 eV, or 4% of the largest.", "with_the_segregation_energy_counted": {"about": "That difference plus the segregation energy is the change in the activation energy of the flux of N, while it's dilute and in equilibrium with the perfect crystal. A strongly bound one soon fills its sites, and then gains less.", "easiest_direction_less_the_perfect_crystal_eV": {"r²SCAN": -0.49, "PBEsol": -0.43, "RPBE": -0.42}, "agreement": "The methods agree on the sign. In r²SCAN, PBEsol and RPBE that flux has a lower activation energy along the interface. They span 0.07 eV, or 14% of the largest."}, "log10_rates": {"about": "The common logarithm of (kT/h) exp(−E/kT), per second, with that activation energy as E. The prefactor is assumed, and entropies and correlation are left out, so it may be off by a few powers of ten.", "at_100_C": {"easiest direction": {"r²SCAN": -18.6, "PBEsol": -18.3, "RPBE": -16.4, "spread": 2.2}, "perfect crystal": {"r²SCAN": 2.2, "PBEsol": 2.2, "RPBE": 3.7, "spread": 1.5}}, "at_400_C": {"easiest direction": {"r²SCAN": -4.3, "PBEsol": -4.1, "RPBE": -3.1, "spread": 1.2}, "perfect crystal": {"r²SCAN": 7.2, "PBEsol": 7.2, "RPBE": 8.1, "spread": 0.9}}}}, "structures": {"of": "N as an interstitial, at the interface, relaxed in r²SCAN", "cell_A": [[0.0, 7.7175, 0.0], [-13.6428, 0.0, 0.0], [-1.589, -1.1952, 25.0863]], "interface_at_z_A": 12.54, "symbols": "Mo Mo Mo Mo Mo Mo Mo Mo Mo Mo Mo Mo Mo Mo Mo Si Si Si N N N N Si Si Si N N N N Si Si Si N N N N Si Si Si N N N N Mo Mo Mo Mo Mo Mo Mo Mo Mo Mo Mo Mo Mo Mo Mo Mo Mo Mo Mo Mo Mo Mo Mo Mo Mo Mo Mo Mo Mo Mo Mo Mo Mo Mo Mo Mo Mo Mo Mo Mo Mo Mo Mo Mo Mo Mo Mo Mo Mo Mo Mo Mo Mo Mo Mo Mo Mo Mo Mo Mo Mo Mo Mo Mo Mo Mo Mo Mo Mo Mo Mo Mo Mo Mo Mo Si Si Si N N N N Si Si Si N N N N Si Si Si N N N N Si Si Si N N N N Si Si Si N N N N Si Si Si N N N N Si Si Si N N N N Si Si Si N N N N Si Si Si N N N N Si Si Si N N N N Si Si Si N N N N Si Si Si N N N N N", "lowest_form_A": [[0.75, -1.39, 0.42], [13.55, -6.65, 0.54], [12.49, -4.07, 0.39], [3.42, -1.67, 0.67], [2.6, -6.6, 0.42], [1.51, -4.14, 0.4], [6.21, -1.46, 0.73], [5.22, -6.84, 0.3], [4.5, -4.03, 0.4], [8.9, -1.39, 0.49], [7.96, -6.63, 0.38], [7.21, -4.07, 0.36], [11.67, -1.36, 0.4], [10.69, -6.55, 0.6], [9.84, -3.82, 0.47], [9.63, -4.1, 22.18], [-1.19, -5.26, 22.12], [12.06, -2.25, 22.22], [11.38, -3.87, 22.22], [2.11, -6.22, 22.03], [4.59, -2.75, 22.1], [0.18, -2.31, 22.12], [2.8, -7.81, 22.19], [5.65, -1.38, 22.23], [5.24, -6.07, 22.21], [4.56, -7.69, 22.33], [8.88, -2.52, 22.06], [11.42, -6.69, 22.07], [7.01, -6.26, 22.09], [4.11, -3.5, 23.59], [1.15, -2.23, 23.54], [1.59, -5.35, 23.43], [2.31, -3.69, 23.6], [11.53, -1.48, 23.74], [9.19, -5.05, 23.57], [-0.11, -5.2, 23.43], [10.86, -7.47, 23.51], [8.02, -6.38, 23.5], [8.47, -1.66, 23.51], [9.13, -7.75, 23.43], [4.64, -5.18, 23.58], [2.15, -8.51, 23.64], [6.74, -1.38, 23.62], [13.48, -2.74, 2.6], [12.58, -0.18, 2.67], [11.67, -5.27, 2.65], [2.57, -2.81, 2.69], [1.66, -0.2, 2.64], [0.74, -5.33, 2.7], [5.33, -2.8, 2.74], [4.39, -0.17, 2.68], [3.49, -5.36, 2.58], [8.05, -2.75, 2.72], [7.14, -7.82, 2.72], [6.23, -5.32, 2.6], [10.76, -2.71, 2.68], [9.84, -0.16, 2.68], [8.94, -5.28, 2.67], [12.58, -4.03, 4.9], [11.68, -1.46, 4.91], [10.77, -6.6, 4.9], [1.66, -4.06, 4.89], [0.76, -1.47, 4.89], [-0.16, -6.61, 4.88], [4.39, -4.05, 4.89], [3.48, -1.47, 4.9], [2.58, -6.62, 4.9], [7.13, -4.04, 4.9], [6.21, -1.46, 4.92], [5.29, -6.6, 4.88], [9.87, -4.03, 4.9], [8.94, -1.46, 4.91], [8.04, -6.6, 4.88], [11.67, -5.32, 7.12], [10.77, -2.74, 7.14], [9.86, -7.89, 7.13], [0.76, -5.32, 7.12], [-0.15, -2.76, 7.14], [12.58, -7.9, 7.11], [3.48, -5.31, 7.12], [2.57, -2.75, 7.13], [1.66, -7.89, 7.11], [6.22, -5.31, 7.11], [5.3, -2.74, 7.11], [4.4, -7.89, 7.11], [8.96, -5.32, 7.11], [8.05, -2.74, 7.13], [7.13, -7.89, 7.13], [10.74, -6.64, 9.36], [9.86, -4.03, 9.37], [8.93, -1.48, 9.41], [-0.19, -6.57, 9.33], [12.55, -4.03, 9.38], [11.64, -1.46, 9.4], [2.59, -6.6, 9.32], [1.69, -4.04, 9.45], [0.75, -1.44, 9.32], [5.32, -6.59, 9.31], [4.42, -4.02, 9.34], [3.49, -1.48, 9.36], [8.02, -6.67, 9.3], [7.14, -4.03, 9.28], [6.24, -1.48, 9.35], [9.84, -7.78, 11.73], [8.9, -5.3, 11.37], [8.02, -2.7, 11.65], [12.54, -7.94, 11.56], [11.57, -5.43, 11.73], [10.79, -2.74, 11.65], [1.62, -7.9, 11.46], [0.55, -5.57, 11.62], [0.07, -2.78, 11.43], [4.5, -7.82, 11.39], [3.39, -5.35, 11.56], [2.91, -2.4, 11.87], [7.16, -7.8, 11.63], [6.28, -5.29, 11.48], [5.44, -2.88, 11.54], [9.52, -4.2, 13.51], [-0.69, -4.39, 13.62], [12.31, -1.66, 13.45], [11.26, -4.07, 13.37], [2.08, -6.34, 13.4], [4.45, -2.66, 13.51], [-0.0, -2.76, 13.77], [2.76, -7.99, 13.61], [5.64, -1.35, 13.56], [5.14, -6.08, 13.56], [4.5, -7.71, 13.66], [8.97, -2.53, 13.51], [11.24, -7.05, 13.12], [6.87, -6.39, 13.45], [4.02, -3.62, 14.9], [1.2, -2.51, 15.01], [1.6, -5.5, 14.87], [2.28, -3.87, 14.84], [11.62, -1.3, 14.98], [9.02, -4.95, 14.98], [-0.14, -5.26, 15.0], [10.8, -7.48, 14.8], [7.95, -6.32, 14.84], [8.38, -1.63, 14.87], [9.04, -7.71, 14.73], [4.75, -5.21, 15.0], [2.19, -1.06, 15.04], [6.62, -1.46, 14.98], [9.6, -4.05, 16.36], [12.41, -5.27, 16.34], [12.09, -2.24, 16.38], [11.36, -3.85, 16.29], [2.06, -6.31, 16.36], [4.52, -2.81, 16.38], [0.21, -2.42, 16.44], [2.78, -7.91, 16.44], [5.6, -1.41, 16.41], [5.26, -6.1, 16.41], [4.54, -7.72, 16.4], [8.86, -2.44, 16.35], [11.32, -6.65, 16.28], [7.01, -6.29, 16.34], [4.01, -3.65, 17.82], [1.2, -2.42, 17.86], [1.53, -5.45, 17.77], [2.25, -3.84, 17.8], [11.59, -1.39, 17.82], [9.09, -4.88, 17.81], [-0.24, -5.31, 17.79], [10.83, -7.51, 17.74], [8.02, -6.29, 17.77], [8.36, -1.6, 17.79], [9.07, -7.71, 17.74], [4.78, -5.24, 17.84], [2.27, -1.01, 17.88], [6.59, -1.43, 17.84], [9.61, -4.05, 19.25], [12.41, -5.28, 19.22], [12.08, -2.24, 19.28], [11.37, -3.85, 19.24], [2.04, -6.28, 19.22], [4.54, -2.81, 19.25], [0.2, -2.37, 19.29], [2.8, -7.87, 19.3], [5.6, -1.4, 19.3], [5.28, -6.08, 19.29], [4.56, -7.69, 19.32], [8.84, -2.46, 19.23], [11.35, -6.69, 19.2], [7.04, -6.26, 19.23], [4.04, -3.63, 20.7], [1.21, -2.37, 20.71], [1.54, -5.4, 20.63], [2.26, -3.78, 20.72], [11.57, -1.41, 20.73], [9.12, -4.91, 20.69], [-0.23, -5.27, 20.64], [10.84, -7.53, 20.65], [8.03, -6.29, 20.66], [8.36, -1.61, 20.67], [9.08, -7.72, 20.68], [4.78, -5.23, 20.73], [2.28, -8.68, 20.75], [6.6, -1.41, 20.73], [1.79, -3.98, 11.59]], "top_of_the_easiest_route_A": [[0.75, -1.39, 0.42], [13.55, -6.65, 0.54], [12.49, -4.07, 0.39], [3.42, -1.67, 0.67], [2.6, -6.6, 0.42], [1.51, -4.14, 0.4], [6.21, -1.46, 0.73], [5.22, -6.84, 0.3], [4.5, -4.03, 0.4], [8.9, -1.39, 0.49], [7.96, -6.63, 0.38], [7.21, -4.07, 0.36], [11.67, -1.36, 0.4], [10.69, -6.55, 0.6], [9.84, -3.82, 0.47], [9.63, -4.1, 22.18], [-1.19, -5.26, 22.12], [12.06, -2.25, 22.22], [11.38, -3.87, 22.22], [2.11, -6.22, 22.03], [4.59, -2.75, 22.1], [0.18, -2.31, 22.12], [2.8, -7.81, 22.19], [5.65, -1.38, 22.23], [5.24, -6.07, 22.21], [4.56, -7.69, 22.33], [8.88, -2.52, 22.06], [11.42, -6.69, 22.07], [7.01, -6.26, 22.09], [4.11, -3.5, 23.59], [1.15, -2.23, 23.54], [1.59, -5.35, 23.43], [2.31, -3.69, 23.6], [11.53, -1.48, 23.74], [9.19, -5.05, 23.57], [-0.11, -5.2, 23.43], [10.86, -7.47, 23.51], [8.02, -6.38, 23.5], [8.47, -1.66, 23.51], [9.13, -7.75, 23.43], [4.64, -5.18, 23.58], [2.15, -8.51, 23.64], [6.74, -1.38, 23.62], [13.47, -2.74, 2.6], [12.57, -0.18, 2.67], [11.67, -5.27, 2.65], [2.56, -2.81, 2.68], [1.66, -0.2, 2.64], [0.74, -5.32, 2.69], [5.33, -2.79, 2.74], [4.39, -0.16, 2.67], [3.49, -5.36, 2.57], [8.05, -2.74, 2.72], [7.14, -7.82, 2.71], [6.23, -5.31, 2.59], [10.76, -2.7, 2.67], [9.84, -0.16, 2.68], [8.94, -5.27, 2.67], [12.58, -4.01, 4.9], [11.68, -1.45, 4.9], [10.77, -6.59, 4.9], [1.66, -4.04, 4.87], [0.75, -1.46, 4.88], [-0.16, -6.6, 4.88], [4.39, -4.04, 4.87], [3.48, -1.46, 4.88], [2.58, -6.61, 4.88], [7.13, -4.03, 4.89], [6.21, -1.45, 4.9], [5.29, -6.6, 4.86], [9.87, -4.01, 4.89], [8.94, -1.45, 4.9], [8.04, -6.58, 4.88], [11.68, -5.29, 7.11], [10.77, -2.7, 7.14], [9.86, -7.88, 7.11], [0.77, -5.3, 7.08], [-0.16, -2.74, 7.14], [12.57, -7.87, 7.12], [3.49, -5.32, 7.09], [2.57, -2.75, 7.11], [1.68, -7.9, 7.08], [6.22, -5.3, 7.09], [5.29, -2.73, 7.1], [4.4, -7.88, 7.09], [8.94, -5.28, 7.08], [8.04, -2.72, 7.12], [7.12, -7.87, 7.12], [10.64, -6.52, 9.28], [9.84, -3.95, 9.36], [8.91, -1.41, 9.4], [-0.08, -6.6, 9.26], [12.58, -3.99, 9.38], [11.68, -1.41, 9.46], [2.62, -6.59, 9.3], [1.7, -4.07, 9.35], [0.79, -1.48, 9.34], [5.32, -6.58, 9.32], [4.41, -4.03, 9.32], [3.5, -1.49, 9.33], [7.98, -6.61, 9.28], [7.1, -3.98, 9.27], [6.22, -1.45, 9.33], [9.81, -7.75, 11.66], [8.85, -5.22, 11.36], [7.96, -2.62, 11.64], [12.69, -8.03, 11.91], [11.32, -5.45, 11.91], [10.69, -2.71, 11.55], [1.66, -7.89, 11.43], [0.81, -5.39, 11.56], [0.08, -2.78, 11.5], [4.47, -7.87, 11.4], [3.43, -5.36, 11.59], [2.68, -2.71, 11.6], [7.19, -7.76, 11.64], [6.22, -5.28, 11.5], [5.32, -2.87, 11.55], [9.52, -4.18, 13.52], [-0.56, -4.46, 13.53], [11.98, -2.09, 13.61], [11.33, -3.86, 13.45], [2.14, -6.28, 13.37], [4.48, -2.74, 13.52], [-0.03, -2.74, 13.78], [2.73, -8.01, 13.57], [5.61, -1.4, 13.58], [5.12, -6.13, 13.59], [4.47, -7.76, 13.65], [8.93, -2.54, 13.51], [11.3, -7.07, 13.25], [6.86, -6.39, 13.46], [4.02, -3.64, 14.9], [1.18, -2.49, 15.01], [1.62, -5.49, 14.87], [2.26, -3.85, 14.86], [11.48, -1.41, 15.07], [9.04, -4.96, 14.98], [-0.13, -5.28, 14.98], [10.78, -7.54, 14.85], [7.94, -6.34, 14.85], [8.37, -1.64, 14.88], [9.02, -7.73, 14.78], [4.72, -5.24, 15.02], [2.17, -1.05, 15.02], [6.61, -1.47, 14.99], [9.59, -4.07, 16.37], [12.42, -5.31, 16.34], [12.06, -2.28, 16.45], [11.36, -3.89, 16.33], [2.06, -6.32, 16.35], [4.51, -2.82, 16.38], [0.19, -2.42, 16.46], [2.78, -7.92, 16.43], [5.59, -1.43, 16.42], [5.25, -6.11, 16.42], [4.54, -7.73, 16.4], [8.84, -2.47, 16.36], [11.34, -6.7, 16.3], [7.01, -6.29, 16.36], [4.01, -3.66, 17.82], [1.2, -2.42, 17.87], [1.53, -5.46, 17.77], [2.24, -3.84, 17.8], [11.58, -1.41, 17.86], [9.09, -4.9, 17.82], [-0.24, -5.33, 17.78], [10.83, -7.53, 17.77], [8.02, -6.3, 17.78], [8.35, -1.62, 17.79], [9.07, -7.72, 17.76], [4.77, -5.25, 17.85], [2.27, -1.02, 17.87], [6.59, -1.44, 17.85], [9.61, -4.06, 19.26], [12.41, -5.29, 19.22], [12.08, -2.25, 19.31], [11.37, -3.87, 19.26], [2.04, -6.28, 19.22], [4.54, -2.81, 19.26], [0.21, -2.38, 19.3], [2.8, -7.87, 19.3], [5.6, -1.4, 19.3], [5.28, -6.09, 19.3], [4.56, -7.7, 19.32], [8.84, -2.47, 19.23], [11.35, -6.7, 19.21], [7.04, -6.26, 19.24], [4.04, -3.63, 20.71], [1.22, -2.37, 20.71], [1.54, -5.4, 20.63], [2.26, -3.79, 20.72], [11.56, -1.42, 20.74], [9.12, -4.91, 20.7], [-0.22, -5.27, 20.64], [10.84, -7.53, 20.66], [8.03, -6.3, 20.67], [8.36, -1.62, 20.67], [9.08, -7.72, 20.68], [4.78, -5.24, 20.73], [2.28, -8.68, 20.75], [6.6, -1.41, 20.73], [12.14, -6.7, 10.6]]}, "run_times": ["search for forms and paths on the learned potential PET-MAD, 17 runs (128 to 203 atoms): 1 to 881 s each on 8 vCPUs (AMD EPYC, AMD EPYC 9755, Intel Xeon).", "search for forms and paths on the learned potential PET-MAD, 2 runs (202 to 203 atoms): 33 to 11,889 s each on 16 vCPUs (AMD EPYC, AMD EPYC 9755).", "r²SCAN relaxations of forms, paths and saddles in the DFT code, 74 runs (128 to 203 atoms): 288 to 5,832 s each on 8 vCPUs (AMD EPYC, Intel Xeon).", "force constants on the learned potential PET-MAD, from which DFT's optimiser starts (202 atoms): 110 s on 8 vCPUs (AMD EPYC 9755).", "r²SCAN relaxations of forms, paths and saddles in the DFT code (202 atoms): 22 s on one H100.", "r²SCAN single point, with a search for lower electronic states, in the DFT code, 4 runs (128 to 202 atoms): 36 to 47 s each on one H100.", "PBEsol stresses of the perfect crystal, for its lattice, in the DFT code (1 atoms): 5 s on 16 vCPUs (AMD EPYC).", "PBEsol single point, with a search for lower electronic states, in the DFT code, 9 runs (128 to 203 atoms): 25 to 46 s each on one H100.", "RPBE stresses of the perfect crystal, for its lattice, in the DFT code (1 atoms): 4 s on 16 vCPUs (AMD EPYC).", "RPBE single point, with a search for lower electronic states, in the DFT code, 9 runs (128 to 203 atoms): 18 to 40 s each on one H100.", "r²SCAN single point, with a search for lower electronic states, in the DFT code, 23 runs (128 to 203 atoms): 387 to 2,214 s each on 16 vCPUs (AMD EPYC, AMD EPYC 9755, Intel Xeon, Intel Xeon 6975P-C).", "r²SCAN single point, with a search for lower electronic states, in the DFT code (202 atoms): 45 s on one H200.", "PBEsol single point, with a search for lower electronic states, in the DFT code (202 atoms): 24 s on one H200.", "RPBE single point, with a search for lower electronic states, in the DFT code (202 atoms): 27 s on one H200.", "PBEsol single point, with a search for lower electronic states, in the DFT code (128 atoms): 217 s on 16 vCPUs (AMD EPYC).", "RPBE single point, with a search for lower electronic states, in the DFT code (128 atoms): 160 s on 16 vCPUs (AMD EPYC)."]}